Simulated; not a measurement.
{"reaction": "NiCl2 + CH3CH(CH3)OH → Ni(CH3CH(CH3)O)Cl + HCl", "what": "Protolysis in the gas: the CH3CH(CH3)O of CH3CH(CH3)OH takes the place of Cl on Ni, and that leaves with its H.", "abbreviations": {"CH3CH(CH3)O": "isopropoxide"}, "about": "One reaction of two uncharged molecules in the gas. The first is a precursor for atomic layer or chemical vapour deposition, a fragment of one or the product of its earlier exchanges, and the other a co-reactant, etchant, by-product or radical that it may meet. Such reactions run where doses overlap, and are only analogues of those on a surface. The reaction was listed by rule, so the same pair may react faster in another way, and its molecules may never have been made. Each is taken as a monomer, though some, such as BH3 and many of Al's, dimerise. Formulas show which atoms are joined, and no multiple bonds.", "method": {"program": "PySCF 2.15.1, in Gaussian basis sets with density fitting. Elements beyond Kr have scalar-relativistic core potentials, and lighter ones no relativity.", "search": "The learned potential OrbMol-v2 searched each molecule's shapes, conformers and spins. It sought the path from random guesses with the bonds half made, and by drawing the free molecules together, and followed each saddle down on both sides. Isomers of one complex are taken to interconvert freely.", "structures": "The lowest few forms of each molecule and the lowest path's saddles were relaxed in ωB97X-D3(BJ), in def2-TZVP with def2-SVP on C and H. So were that path's intermediates, and the reactants' complex and the deepest one where the potential binds them by over 34 kJ/mol, in one whole spin. That functional also gave the harmonic vibrations (by finite differences), the dipoles, the Mayer bond orders and the Hirshfeld charges, whose free atoms are spherical, spin-restricted Hartree–Fock ones.", "energies": "Single points on those structures in def2-TZVPD, with no counterpoise correction. ωB97M-V is the main method, and each molecule has the spin that is lowest in it. Open shells are unrestricted, and so is a singlet saddle, pair's complex or molecule with a partly filled d shell, where ωB97X-D3(BJ) finds that lower. Those states were tested for stability only in that functional, from which the others start. The d⁰ molecules of Cr, Ru and Os were tested too, unless a doubt says otherwise, but are taken as open shells only where all four functionals prefer that by 8 kJ/mol or more, since exact exchange favours it. Other singlet molecules are restricted and untested. r²SCAN has no exact exchange, and usually puts barriers too low. Spin–orbit coupling is left out, but for the levels of free O, OH and halogen atoms, which are from separate first-order PBE0 runs in our DFT code.", "CCSD(T)": "On restricted Hartree–Fock orbitals with a frozen core, in def2-TZVPP, plus MP2's change on going to def2-QZVPP. It isn't extrapolated to a complete basis. Transition metals' outer s and p shells, and the d shells of Ga to Br and In to I, are correlated in these valence bases with no counterpoise correction, which overbinds their saddles and complexes (by up to 26 kJ/mol, or 39%, in a few tests in MP2).", "thermal_terms": "Ideal gases at 1 bar, of rigid rotors with unscaled harmonic vibrations, each in one conformer. The entropy of modes under about 100 cm⁻¹ is damped by Grimme's formula. All the methods share these terms.", "rates": "Transition-state theory from the free reactants over each saddle, with Eckart's tunnelling. That is in series with their meeting, as hard spheres 5 Å across, and with the products' parting, by detailed balance with such a meeting (or for a single product, with its falling apart at kT/h). They're forward rates, in the limit of high pressure, with any complex in a steady state. An error of 10 kJ/mol changes one eightfold at 300 °C. The shared entropies' error can be tenfold too, and isn't in the spread."}, "known_errors": ["Against measurements on small molecules, ωB97M-V missed three of our five marks. Its reaction enthalpies are off by 7 kJ/mol on average (8%) in 27 cases with no transition metal, which passed, and by 20 (24%) in 14 with one, which missed. Its 16 rates of abstraction are off threefold on average, which passed. Its 12 other rates are off twentyfold, and their changes between like cases by 106%, which missed. The worst are its only two of transition metals: Ti(NMe2)4 with NH3 is ten million times too slow, for no known reason, and Fe(CO)4 with H2, which changes spin, 20,000 times too fast. Its 20 activation energies are off by 7 kJ/mol (42%), which missed. In that order CCSD(T), which lacks that Ti case, is off by 6%, 16%, elevenfold, eightfold and 21%. Four more cases have no calculated rate. Nearly all the rates are of silanes and germanes, and none is of Mo, W, Ru, Rh or Ir, nor of an exchange between centres, a silylation, an addition to an oxo or a transfer of O.", "In 47 random cases with a rate, most of them small, a separate search from other random starts gave one over ten times higher in 1 (2%), by 300,000 times, and over ten times lower in 2.", "DFT refines only the potential's lowest saddle for a stage, unless that fails. "], "molecules": {"NiCl2": {"spin": "triplet", "reacting_bonds": ["Ni–Cl 2.07 Å, order 1.15"], "charges_e": ["Ni +0.41"], "dipole_D": 0.01, "symmetry_number": 2}, "CH3CH(CH3)OH": {"spin": "singlet", "reacting_bonds": ["H–O 0.96 Å, order 0.98"], "dipole_D": 1.7, "symmetry_number": 1}, "Ni(CH3CH(CH3)O)Cl": {"spin": "triplet", "reacting_bonds": ["Ni–O 1.70 Å, order 1.09"], "charges_e": ["Ni +0.39"], "dipole_D": 3.28, "symmetry_number": 1}, "HCl": {"spin": "singlet", "reacting_bonds": ["H–Cl 1.28 Å, order 0.99"], "dipole_D": 1.26, "symmetry_number": 1}}, "reaction_enthalpy_at_298_K_kJ_mol": {"ωB97M-V": 53.0, "PW6B95-D3(BJ)": 49.6, "PBE0-D3(BJ)": 50.3, "r²SCAN-D4": 41.8, "CCSD(T)": 46.9, "range": "11.2 kJ/mol, 23% of their mean size", "signs": "agree"}, "of_which_zero_point_kJ_mol": -11.7, "reaction_entropy_at_298_K_J_mol_K": 0.8, "ωB97M-V_reaction_free_energy_at_1_bar_kJ_mol": {"100 °C": 53.0, "200 °C": 53.3, "300 °C": 53.6, "400 °C": 53.9}, "paths": [{"whole_spin": "triplet", "tries": 80, "path": "The lowest found. A lower one may exist.", "stages": [{"no_barrier": "On the potential the free products can fall together into the reactants' complex with no barrier. ωB97X-D3(BJ) single points at 20 places on that approach, from +3 to -169 kJ/mol over those molecules in their lowest spins, show none over 4 kJ/mol, though one between two of them wouldn't show, and that functional and basis tend to bind more than ωB97M-V does."}], "lowest_complexes_found": [{"what": "the reactants' complex", "enthalpy_over_the_free_reactants_at_298_K_kJ_mol": {"ωB97M-V": -103.6, "PW6B95-D3(BJ)": -97.0, "PBE0-D3(BJ)": -100.0, "r²SCAN-D4": -99.1, "range": "6.6 kJ/mol, 7% of their mean size", "signs": "agree"}, "entropy_at_298_K_J_mol_K": -144.0, "parting": ["Ni–Cl 2.14 Å, order 0.96", "H–O 0.97 Å, order 0.94"], "forming": ["Ni–O 2.01 Å, order 0.37", "H–Cl 2.75 Å, order 0.03"], "charge_on_the_first_reactants_atoms_e": -0.24, "spin_on_them": 1.94}]}], "rates": {"no_saddle": "The methods enter only by the reaction's free energy, so their agreement says nothing of the rate's error.", "°C": [100, 200, 300, 400], "log10_rate_constant_cm3_per_molecule_and_s": {"ωB97M-V": [-16.8, -15.2, -14.2, -13.4], "PW6B95-D3(BJ)": [-16.3, -14.8, -13.9, -13.2], "PBE0-D3(BJ)": [-16.4, -14.9, -13.9, -13.2], "r²SCAN-D4": [-15.2, -14.0, -13.2, -12.6], "CCSD(T)": [-16.0, -14.6, -13.6, -13.0], "range": [1.6, 1.2, 1.0, 0.8]}, "ωB97M-V_log10_chance_per_collision": [-7.4, -5.8, -4.8, -4.1], "ωB97M-V_limited_at_300_°C_by": "the products' parting, so this is only a ceiling, and the need to line up can make the real rate far lower"}, "doubts": ["Some of these results are doubtful; see the notes after them."], "notes_on_the_results": {"doubts": ["CCSD(T) is unsure for Ni(CH3CH(CH3)O)Cl, whose T1 diagnostic is 0.070."]}, "run_times": ["search over shapes, conformers and spins, with the learned potential OrbMol-v2, 4 runs (2 to 13 atoms): 10 to 45 s each on 4 vCPUs (AMD EPYC, Intel Xeon).", "ωB97X-D3(BJ) relaxations and vibrations, and single points in four functionals, in PySCF (3 atoms): 596 s on 16 vCPUs (AMD EPYC).", "ωB97X-D3(BJ) relaxations and vibrations, and single points in four functionals, in PySCF, 2 runs (2 to 12 atoms): 8 to 201 s each on 4 vCPUs (AMD EPYC).", "ωB97X-D3(BJ) relaxations and vibrations, and single points in four functionals, in PySCF (13 atoms): 3,141 s on 8 vCPUs (AMD EPYC).", "search for a reaction's path, with the learned potential OrbMol-v2 (15 atoms): 290 s on 16 vCPUs (AMD EPYC).", "ωB97X-D3(BJ) single points along a path, in PySCF (15 atoms): 2,485 s on 8 vCPUs (AMD EPYC).", "ωB97X-D3(BJ) relaxation of a complex, its vibrations, and single points in four functionals, in PySCF (15 atoms): 2,428 s on 8 vCPUs (AMD EPYC).", "CCSD(T) in a triple-zeta basis, and MP2 in that and a quadruple-zeta one, in PySCF, 2 runs (3 to 12 atoms): 253 to 410 s each on 8 vCPUs (AMD EPYC, Intel Xeon).", "CCSD(T) in a triple-zeta basis, and MP2 in that and a quadruple-zeta one, in PySCF (13 atoms): 13,216 s on 32 vCPUs (AMD EPYC).", "CCSD(T) in a triple-zeta basis, and MP2 in that and a quadruple-zeta one, in PySCF (2 atoms): 4 s on 4 vCPUs (AMD EPYC)."]}